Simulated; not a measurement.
{"material": "Pnma Sr₂Si(100) on Pnma GdAlO₃(110)", "family": "junctions of semiconductors and insulators", "design": {"substrate": "GdAlO3", "film": "Sr2Si", "fit": 1}, "method": "One abrupt interface between two stoichiometric slabs in vacuum, at 0 K, with the film strained to the substrate. Each crystal was relaxed beforehand in r²SCAN+rVV10 in VASP. The learned potential PET-MAD ranked its faces and endings, and with D3 chose the arrangement, and but for a ferromagnet set the film's thinning and inner displacements and each slab's far face, which DFT holds as they are. r²SCAN+rVV10 in our DFT code (PAW, 480 eV, dipole correction) relaxed up to 6 Å on each side of the interface, and the same atoms of each slab alone, for up to three pairs of endings. The values are those of the pair with the highest work of separation less what its two cuts cost in the potential. Band edges are those of the unstrained bulk crystals in HSE06, plus any spin–orbit shift from r²SCAN in VASP, lined up by the atoms' potentials in each slab's middle, and followed to the interface along any field there.", "check_against_measurements": {"summary": "The valence offsets were compared with published measurements on 103 pairs, whatever face was measured, and the conduction offsets on 40, many of them derived from measured gaps. They were 0.91 and 0.93 eV off (root mean square). Half of the valence offsets were within 0.38 eV, but 19 missed by over 1 eV, and the worst by 3.9 eV. Sorted afterwards, those with a face that is said to be made neutral by a partly filled plane, or with a warning of a field, did no better than predicting no change, and those with a gap of over 6 eV were about 1.2 eV off. The work and the dipole are unchecked. About a fifth of the library was added after this comparison: most of its magnets, ordered alloys and semimetals, every crystal of over 24 atoms, and those with Pr, Nd or a noble gas.", "properties": {"valence offset": {"bar": "missed, with a mean error in a change of 0.92 eV, against a bar of 0.35 and 1.76 for predicting no change", "least_change_taken_as_resolved": "0.95 eV"}, "conduction offset": {"bar": "missed, with a mean error in a change of 0.70 eV, against a bar of 0.35 and 1.42 for predicting no change", "least_change_taken_as_resolved": "0.95 eV"}}}, "warnings": ["The 4f electrons of Gd are held in the core, as for a trivalent atom.", "Nothing tests whether the two crystals would react, or whether this interface could be grown. Other faces, endings or oxygen contents can give very different values."], "caution": "Some of these results are doubtful; see the notes after them.", "substrate": {"formula": "GdAlO3", "space_group": "Pnma", "lattice_lengths_A": [5.278, 7.403, 5.214], "face": "(110)", "cells_in_the_ending": 1, "outer_planes_before_relaxing": "GdO₂, O at 0.5 Å, Al₂ at 1.2 Å, GdO₂ at 2.1 Å", "hse06_gap_eV": 6.84, "spin_orbit_coupling_included": true, "bare_ionisation_energy_eV": 7.42, "bare_electron_affinity_eV": 0.58}, "film": {"formula": "Sr2Si", "space_group": "Pnma", "lattice_lengths_A": [8.091, 5.12, 9.56], "face": "(100)", "cells_in_the_ending": 1, "outer_planes_before_relaxing": "Sr, Sr at 1.1 Å, Si₂ at 1.9 Å, Sr at 2.7 Å", "hse06_gap_eV": 0.79, "spin_orbit_coupling_included": true, "bare_ionisation_energy_eV": 2.3, "bare_electron_affinity_eV": 1.5}, "fit": "1 cell of Sr₂Si(100) on 1 of GdAlO₃(110), with [010] along [001], in 47.4 Å² and 126 atoms; the film is strained by +1.8% and −4.9% in the plane and +1.5% along its normal", "values": {"valence_offset_eV": 3.93, "conduction_offset_eV": -2.11, "work_of_separation_J_per_m2": 1.62, "shortest_distance_across_A": 2.33, "interface_dipole_eV": -1.19, "alignment": "straddling (type I), with the lower conduction edge in Sr₂Si and the higher valence edge in Sr₂Si"}, "standard_errors": {}, "definitions": {"valence_offset_eV": "The film's valence edge less the substrate's.", "conduction_offset_eV": "The film's conduction edge less the substrate's.", "work_of_separation_J_per_m2": "The energy to part the interface into two relaxed slabs, with the film still strained.", "shortest_distance_across_A": "The shortest distance between an atom of the substrate and one of the film.", "interface_dipole_eV": "How far joining raises the film's levels against the substrate's, from where a common vacuum level puts them."}, "search": ["the learned potential PET-MAD, with D3's dispersion, relaxed 32 placings of 2 pairs of endings, and has a work of separation of 1.59 J/m² for this one", "GdAlO₃ ends, before relaxing and in one cell of its face, in GdO₂, O at 0.5 Å, Al₂ at 1.2 Å, GdO₂ at 2.1 Å", "Sr₂Si ends, before relaxing and in one cell of its face, in Sr, Sr at 1.1 Å, Si₂ at 1.9 Å, Sr at 2.7 Å", "the potential has no spin, and was given Y in place of Gd"], "other_endings": ["in the same DFT with GdAlO₃ ending in GdO₂, O at 0.4 Å, Al₂ at 1.1 Å, GdO₂ at 2.0 Å, which ranks 0.30 J/m² behind: valence offset +5.19 eV, conduction offset −0.85 eV, dipole −0.06 eV and work of separation 1.27 J/m²"], "bonding": "shortest distance across 2.33 Å (Sr–O, the film's atom first); contacts within 1.17 times their covalent radii and 0.7 Å of both atoms' shortest: Sr–O 14.8 per nm² at 2.33–2.71 Å, Si–Gd 2.1 per nm² at 3.14 Å, Sr–Al 2.1 per nm² at 3.17 Å", "structure": {"cell_A": [[5.214, 0.0, 0.0], [0.0, 9.092, 0.0], [0.0, 0.0, 57.6]], "symbols": "Gd O O O Al Al O Gd O O O O Gd O Al Al O Gd O O O O Gd O Al Al O Gd O O O O Gd O Al Al O Gd O O O O Gd O Al Al O Gd O O O O Gd O Al Al O Gd O O O O Gd O Al Al O Gd O O O O Gd O Al Al O Gd O O O O Gd O Al Al O O O Gd Sr Sr Si Si Sr Sr Sr Sr Si Si Sr Sr Sr Sr Si Si Sr Sr Sr Sr Si Si Sr Sr Sr Sr Si Si Sr Sr Sr Sr Si Si Sr Sr", "substrate_atoms": 90, "positions_from_the_learned_potential_A": [[2.77, 1.61, 7.27], [2.39, 8.6, 7.05], [4.97, 1.58, 7.45], [3.52, 3.74, 7.66], [5.06, 3.15, 8.44], [2.58, 7.73, 8.5], [1.56, 2.24, 9.05], [0.1, 0.33, 9.28], [0.46, 4.66, 9.25], [3.61, 6.56, 9.32], [1.08, 7.41, 9.4], [3.09, 0.09, 9.51], [2.66, 4.48, 9.53], [4.16, 2.47, 9.89], [2.62, 1.64, 10.55], [5.2, 6.16, 10.31], [1.11, 0.73, 11.22], [2.55, 7.78, 11.41], [2.18, 3.19, 11.48], [4.11, 5.03, 11.47], [1.48, 5.79, 11.53], [4.78, 7.62, 11.6], [5.18, 3.04, 11.78], [3.69, 0.99, 11.94], [5.2, 0.09, 12.61], [2.61, 4.66, 12.58], [1.49, 8.29, 13.35], [0.05, 6.28, 13.5], [0.4, 1.66, 13.61], [3.73, 3.53, 13.66], [1.12, 4.24, 13.7], [3.0, 6.11, 13.74], [2.66, 1.48, 13.85], [4.1, 8.56, 14.01], [2.61, 7.66, 14.75], [0.0, 3.11, 14.75], [1.12, 6.76, 15.5], [2.56, 4.75, 15.65], [2.21, 0.12, 15.76], [4.1, 1.99, 15.81], [1.49, 2.7, 15.85], [4.82, 4.57, 15.89], [5.16, 9.04, 16.0], [3.73, 7.03, 16.15], [0.0, 6.13, 16.9], [2.61, 1.58, 16.9], [1.49, 5.23, 17.65], [0.05, 3.21, 17.8], [0.4, 7.68, 17.91], [3.73, 0.46, 17.95], [1.12, 1.17, 17.99], [3.0, 3.04, 18.04], [2.66, 7.51, 18.15], [4.1, 5.5, 18.3], [2.61, 4.6, 19.05], [0.0, 0.05, 19.05], [1.12, 3.7, 19.8], [2.56, 1.68, 19.95], [2.21, 6.15, 20.06], [4.1, 8.02, 20.1], [1.49, 8.73, 20.14], [4.82, 1.51, 20.19], [5.16, 5.98, 20.3], [3.73, 3.96, 20.45], [0.01, 3.07, 21.18], [2.61, 7.6, 21.19], [1.51, 2.16, 21.89], [0.05, 0.14, 22.01], [0.42, 4.63, 22.23], [3.72, 6.48, 22.26], [1.11, 7.2, 22.33], [3.06, 9.06, 22.31], [2.66, 4.46, 22.44], [4.1, 2.42, 22.58], [2.61, 1.51, 23.28], [0.0, 6.09, 23.42], [1.14, 0.58, 23.92], [2.56, 7.72, 24.2], [2.16, 3.09, 24.29], [4.08, 4.99, 24.41], [1.53, 5.64, 24.55], [4.77, 7.56, 24.59], [5.14, 2.89, 24.5], [3.74, 0.84, 24.74], [0.18, 0.05, 25.39], [2.67, 4.43, 25.48], [1.62, 8.27, 26.19], [0.58, 1.63, 26.25], [3.82, 3.28, 26.24], [2.66, 1.36, 26.59], [1.97, 1.17, 50.55], [1.97, 4.99, 50.09], [4.58, 3.01, 49.35], [1.98, 7.65, 48.75], [4.58, 0.02, 48.17], [4.59, 5.53, 47.2], [1.98, 2.33, 46.81], [1.98, 7.74, 45.62], [4.58, 0.25, 44.96], [1.97, 4.8, 44.8], [4.58, 3.21, 44.08], [4.58, 6.86, 42.98], [1.97, 1.03, 42.67], [1.97, 4.67, 41.57], [4.58, 3.08, 40.85], [1.97, 7.63, 40.7], [4.58, 0.12, 39.97], [4.58, 5.57, 38.87], [1.97, 2.31, 38.57], [1.98, 7.76, 37.47], [4.58, 0.25, 36.75], [1.97, 4.8, 36.59], [4.58, 3.21, 35.87], [4.58, 6.86, 34.77], [1.97, 1.03, 34.46], [1.97, 4.67, 33.36], [4.58, 3.08, 32.64], [1.97, 7.63, 32.49], [4.62, 0.09, 31.86], [4.45, 5.79, 30.71], [2.19, 2.18, 30.56], [1.87, 7.77, 28.85], [4.38, 0.12, 28.84], [2.28, 4.75, 28.24], [5.02, 3.0, 28.23], [5.19, 6.2, 26.58]], "relaxed_positions_A": [[2.77, 1.61, 7.27], [2.39, 8.6, 7.05], [4.97, 1.58, 7.45], [3.52, 3.74, 7.66], [5.06, 3.15, 8.44], [2.58, 7.73, 8.5], [1.56, 2.24, 9.05], [0.1, 0.33, 9.28], [0.46, 4.66, 9.25], [3.61, 6.56, 9.32], [1.08, 7.41, 9.4], [3.09, 0.09, 9.51], [2.66, 4.48, 9.53], [4.16, 2.47, 9.89], [2.62, 1.64, 10.55], [5.2, 6.16, 10.31], [1.11, 0.73, 11.22], [2.55, 7.78, 11.41], [2.18, 3.19, 11.48], [4.11, 5.03, 11.47], [1.48, 5.79, 11.53], [4.78, 7.62, 11.6], [5.18, 3.04, 11.78], [3.69, 0.99, 11.94], [5.2, 0.09, 12.61], [2.61, 4.66, 12.58], [1.49, 8.29, 13.35], [0.05, 6.28, 13.5], [0.4, 1.66, 13.61], [3.73, 3.53, 13.66], [1.12, 4.24, 13.7], [3.0, 6.11, 13.74], [2.66, 1.48, 13.85], [4.1, 8.56, 14.01], [2.61, 7.66, 14.75], [0.0, 3.11, 14.75], [1.12, 6.76, 15.5], [2.56, 4.75, 15.65], [2.21, 0.12, 15.76], [4.1, 1.99, 15.81], [1.49, 2.7, 15.85], [4.82, 4.57, 15.89], [5.16, 9.04, 16.0], [3.73, 7.03, 16.15], [0.0, 6.13, 16.9], [2.61, 1.58, 16.9], [1.49, 5.23, 17.65], [0.05, 3.21, 17.8], [0.4, 7.68, 17.91], [3.73, 0.46, 17.95], [1.12, 1.17, 17.99], [3.0, 3.04, 18.04], [2.66, 7.51, 18.15], [4.1, 5.5, 18.3], [2.61, 4.6, 19.05], [0.0, 0.05, 19.05], [1.12, 3.7, 19.8], [2.56, 1.68, 19.95], [2.21, 6.15, 20.06], [4.1, 8.02, 20.1], [1.49, 8.73, 20.14], [4.82, 1.51, 20.19], [5.16, 5.98, 20.3], [3.73, 3.96, 20.45], [-0.0, 3.06, 21.2], [2.62, 7.61, 21.2], [1.48, 2.18, 21.93], [0.05, 0.13, 22.07], [0.37, 4.61, 22.26], [3.76, 6.52, 22.24], [1.14, 7.17, 22.34], [3.02, 9.07, 22.3], [2.64, 4.48, 22.45], [4.07, 2.42, 22.57], [2.62, 1.52, 23.3], [-0.01, 6.1, 23.42], [1.17, 0.59, 23.99], [2.56, 7.71, 24.25], [2.21, 3.07, 24.35], [4.0, 5.08, 24.4], [1.46, 5.59, 24.56], [4.82, 7.59, 24.56], [5.15, 2.94, 24.51], [3.77, 0.85, 24.74], [0.18, 0.06, 25.44], [2.65, 4.47, 25.51], [1.62, 8.28, 26.24], [0.54, 1.64, 26.29], [3.9, 3.42, 26.28], [2.67, 1.42, 26.61], [2.03, 1.14, 50.56], [2.03, 4.96, 50.1], [4.64, 2.98, 49.36], [2.04, 7.62, 48.76], [4.64, -0.01, 48.18], [4.65, 5.5, 47.21], [2.04, 2.3, 46.82], [2.04, 7.72, 45.63], [4.64, 0.22, 44.97], [2.03, 4.77, 44.81], [4.64, 3.18, 44.09], [4.64, 6.83, 42.99], [2.04, 1.0, 42.68], [2.03, 4.64, 41.58], [4.64, 3.06, 40.86], [2.03, 7.61, 40.71], [4.64, 0.09, 39.98], [4.64, 5.54, 38.88], [2.03, 2.28, 38.58], [2.04, 7.73, 37.48], [4.64, 0.22, 36.76], [2.03, 4.77, 36.6], [4.64, 3.18, 35.88], [4.64, 6.83, 34.78], [2.04, 1.0, 34.47], [2.03, 4.64, 33.37], [4.64, 3.06, 32.65], [2.03, 7.61, 32.5], [4.68, 0.05, 31.87], [4.51, 5.79, 30.7], [2.22, 2.13, 30.59], [1.92, 7.74, 28.8], [4.44, 0.06, 28.83], [2.26, 4.7, 28.26], [5.03, 2.98, 28.27], [5.16, 6.17, 26.59]], "largest_force_eV_per_A": 0.011}, "notes_on_the_results": {"known_limit": "An outer plane is only partly filled on GdAlO₃(110) (which keeps GdO₂ of a plane of Gd₂O₄). Such a face's bare levels may be far from a real surface's, and so may the line-up where the crystals hardly bond. The comparison with measurements didn't count these among its partly filled polar planes. Where our DFT code holds a lanthanide's 4f shell in the core, it uses pslibrary's PAW files with an added f projector. That projector was set by agreement with VASP, so a repeat in VASP isn't wholly independent. Where a line on other endings gives only their values, their warnings weren't printed. Such an ending may have a field, charge in its bands, next to no gap or rearranged atoms, as about half of those in a test of junctions did."}, "run_times": ["structure search with the learned potential PET-MAD and D3 (126 atoms): 443 s on 16 vCPUs (AMD EPYC).", "r²SCAN+rVV10 potentials and edges of a bulk crystal in our DFT code (20 atoms): 5 s on 16 vCPUs (AMD EPYC).", "HSE06 band edges of a bulk crystal in our DFT code (20 atoms): 28 s on 16 vCPUs (AMD EPYC).", "r²SCAN+rVV10 potentials and edges of a bulk crystal in our DFT code (12 atoms): 6 s on 16 vCPUs (AMD EPYC).", "HSE06 band edges of a bulk crystal in our DFT code (12 atoms): 10 s on 16 vCPUs (AMD EPYC).", "r²SCAN+rVV10 relaxation of a slab in our DFT code, 4 runs (90 to 126 atoms): 172 to 1,953 s each on 16 vCPUs (AMD EPYC).", "r²SCAN+rVV10 single point of a slab in our DFT code, 4 runs (90 to 126 atoms): 122 to 739 s each on 16 vCPUs (AMD EPYC, Intel Xeon).", "r²SCAN+rVV10 relaxation of a slab in our DFT code (36 atoms): 33 s on 16 vCPUs (AMD EPYC).", "r²SCAN+rVV10 single point of a slab in our DFT code (36 atoms): 20 s on 16 vCPUs (AMD EPYC)."]}